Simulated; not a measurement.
{"formula": "RbSeO3F", "space_group": "Pnma", "property": "band gap", "method": {"name": "HSE06, without phonons or spin–orbit coupling, but for the values that name the coupling", "program": "dft", "known_error": "In our tests on crystals other than halides to which it gave 4 to 6 eV, HSE06 missed 14 measured band gaps by 0.4 eV on average, nearly always too narrow, and 28 edges of absorption by as much, either way."}, "notes": ["HSE06's band edges were sought on its k-mesh, at points where the ground state's bands lie at or near their edges, and where its own levels pointed to a narrower gap. So a place that symmetry doesn't fix is usually taken from those bands, and is only rough.", "Coordinates of k are in the reciprocal axes of the conventional cell."], "caution": "The crystal's structure or ground state is in some doubt; see the notes after the results.", "values": {"band_gap_eV": 5.67, "gap_type": "indirect, but nearly direct", "valence_top_at": "near k = (0, 0, 0.33)", "conduction_bottom_at": "Γ", "least_direct_gap_eV": 5.69, "least_direct_gap_at": "Γ", "band_gap_with_spin_orbit_eV": 5.67}, "structure": {"cell": {"a": 8.395, "b": 6.703, "c": 7.56}, "sites": [["Rb", "4c", 0.1593, 0.25, 0.1738], ["Se", "4c", 0.082, 0.25, 0.692], ["O", "4c", 0.4533, 0.25, 0.9655], ["O", "8d", 0.0986, 0.048, 0.8067], ["F", "4c", 0.2642, 0.25, 0.572]], "relaxed_in": "r²SCAN", "starting_structure": "a guess, made by putting other elements into another crystal's structure, and relaxing or resizing it with learned potentials"}, "ground_state": {"method": "r²SCAN", "program": "dft", "energy_above_hull_meV_per_atom": 0, "band_gap_eV": 4.34, "magnetic_order": "none"}, "notes_on_the_results": {"notes": ["At their nearest, the two edges' k-points lie 0.28 Å⁻¹ apart.", "Spin–orbit coupling doesn't change the gap in r²SCAN on this structure, and so is taken not to change HSE06's.", "The remaining notes are on the crystal's structure and ground state.", "The crystal's relaxation moved far from the starting structure."]}, "run_times": {"this_property": ["HSE06 single point with band energies (24 atoms, 3×3×3 k-mesh, bands at 7 k-points): 47 s on 16 vCPUs (Intel Xeon).", "r²SCAN+SOC single point with band energies (24 atoms, 24 k-points, with a search for the band edges over many further k-points): 45 s on 16 vCPUs (Intel Xeon).", "Together these used 25 vCPU-minutes.", "Of these, the runs added for a study of the band edges with spin–orbit coupling (methods run: r²SCAN+SOC) used 12 vCPU-minutes.", "A calculation may also rest on runs that weren't added for it."]}}